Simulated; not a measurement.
{"series": "Reactions at a model of a lone silanol, in its smallest model (silica, as SiH3OH), at its H–OSiH3: addition", "what_changes": "the molecule", "about": "These values are gathered from the members' own records, and the series may have further members that aren't given here. A pair of members is compared in the methods that have both. The methods disagree on it if two put it in opposite orders, each by more than any stated margin, and it's otherwise too close to tell if one is within that margin. Signs are counted likewise. A percentage is null where the mean size is within the margin. Agreement between methods doesn't show that they're right.", "quantities": [{"quantity": "the reaction's enthalpy at 298 K, in kJ/mol", "methods_and_checks": ["Single points in def2-TZVPD in PySCF, on ωB97X-D3(BJ) structures (or in a few cases ωB97X-V's) that the learned potential OrbMol-v2 proposed, with harmonic thermal terms. Each is one reaction of free molecules in the gas, which was listed by rule, and the pair may react faster in another way. Against measurements on small molecules, ωB97M-V missed three of our five marks. Its reaction enthalpies are off by 7 kJ/mol on average (8%) in 27 cases with no transition metal, which passed, and by 20 (24%) in 14 with one, which missed. Its 16 rates of abstraction are off threefold on average, which passed. Its 12 other rates are off twentyfold, and their changes between like cases by 106%, which missed. The worst are its only two of transition metals: Ti(NMe2)4 with NH3 is ten million times too slow, for no known reason, and Fe(CO)4 with H2, which changes spin, 20,000 times too fast. Its 20 activation energies are off by 7 kJ/mol (42%), which missed. In that order CCSD(T), which lacks that Ti case, is off by 6%, 16%, elevenfold, eightfold and 21%. Four more cases have no calculated rate. Nearly all the rates are of silanes and germanes, and none is of Mo, W, Ru, Rh or Ir, nor of an exchange between centres, a silylation, an addition to an oxo or a transfer of O. The second reactant is a small molecule that stands for one site of a surface, and its other groups only cap the bonds that would go on into the solid. It's free in the gas, so it lacks the solid's stiffness, crowding and neighbouring sites, and a cap that bends round and binds can set a value or a trend. Each molecule is taken as a monomer, though some dimerise, as many of Al's do. No site's model was checked against a measurement on a surface. So a small difference between two sites may be chance."], "members": [{"member": "Mo((CH3)3CN)2(N(CH3)2)2 + SiH3OH → Mo((CH3)3CNH)((CH3)3CN)(N(CH3)2)2(OSiH3)", "ωB97M-V": -51.5, "PW6B95-D3(BJ)": -53.4, "PBE0-D3(BJ)": -47.1, "r²SCAN-D4": -57.6}, {"member": "MoO2Br2 + SiH3OH → MoO(OSiH3)(OH)Br2", "ωB97M-V": -17.0, "PW6B95-D3(BJ)": -18.5, "PBE0-D3(BJ)": -20.4, "r²SCAN-D4": -26.1}, {"member": "MoOCl4 + SiH3OH → Mo(OSiH3)(OH)Cl4", "ωB97M-V": 37.0, "PW6B95-D3(BJ)": 22.6, "PBE0-D3(BJ)": 23.1, "r²SCAN-D4": 8.4}, {"member": "MoOF4 + SiH3OH → Mo(OSiH3)(OH)F4", "ωB97M-V": 21.0, "PW6B95-D3(BJ)": 11.9, "PBE0-D3(BJ)": 12.9, "r²SCAN-D4": -5.3}, {"member": "RuO4 + SiH3OH → RuO3(OSiH3)(OH)", "note": "Its own record has doubts.", "ωB97M-V": 95.6, "PW6B95-D3(BJ)": 87.4, "PBE0-D3(BJ)": 89.1, "r²SCAN-D4": 73.6}], "agreement": {"margin": 4.0, "all methods": {"on_each_member's_sign": {"agree": 4, "disagree": 1}, "on_each_pair's_order": {"agree": 10, "disagree": 0}}, "PW6B95-D3(BJ) against ωB97M-V": {"on_each_member's_sign": {"agree": 5, "disagree": 0}, "on_each_pair's_order": {"agree": 10, "disagree": 0}, "mean_difference": -7.02, "mean_absolute_difference_as_percent_of_the_mean_size": 15.8, "mean_absolute_difference_in_changes_between_members_as_percent_of_their_mean_size": 9.5}, "PBE0-D3(BJ) against ωB97M-V": {"on_each_member's_sign": {"agree": 5, "disagree": 0}, "on_each_pair's_order": {"agree": 10, "disagree": 0}, "mean_difference": -5.5, "mean_absolute_difference_as_percent_of_the_mean_size": 16.3, "mean_absolute_difference_in_changes_between_members_as_percent_of_their_mean_size": 11.9}, "r²SCAN-D4 against ωB97M-V": {"on_each_member's_sign": {"agree": 4, "disagree": 1}, "on_each_pair's_order": {"agree": 10, "disagree": 0}, "mean_difference": -18.4, "mean_absolute_difference_as_percent_of_the_mean_size": 41.5, "mean_absolute_difference_in_changes_between_members_as_percent_of_their_mean_size": 17.9}}}, {"quantity": "the enthalpy of the fastest path's highest saddle over the free reactants at 298 K, in kJ/mol", "methods_and_checks": ["Single points in def2-TZVPD in PySCF, on ωB97X-D3(BJ) structures (or in a few cases ωB97X-V's) that the learned potential OrbMol-v2 proposed, with harmonic thermal terms. Each is one reaction of free molecules in the gas, which was listed by rule, and the pair may react faster in another way. Against measurements on small molecules, ωB97M-V missed three of our five marks. Its reaction enthalpies are off by 7 kJ/mol on average (8%) in 27 cases with no transition metal, which passed, and by 20 (24%) in 14 with one, which missed. Its 16 rates of abstraction are off threefold on average, which passed. Its 12 other rates are off twentyfold, and their changes between like cases by 106%, which missed. The worst are its only two of transition metals: Ti(NMe2)4 with NH3 is ten million times too slow, for no known reason, and Fe(CO)4 with H2, which changes spin, 20,000 times too fast. Its 20 activation energies are off by 7 kJ/mol (42%), which missed. In that order CCSD(T), which lacks that Ti case, is off by 6%, 16%, elevenfold, eightfold and 21%. Four more cases have no calculated rate. Nearly all the rates are of silanes and germanes, and none is of Mo, W, Ru, Rh or Ir, nor of an exchange between centres, a silylation, an addition to an oxo or a transfer of O. The second reactant is a small molecule that stands for one site of a surface, and its other groups only cap the bonds that would go on into the solid. It's free in the gas, so it lacks the solid's stiffness, crowding and neighbouring sites, and a cap that bends round and binds can set a value or a trend. Each molecule is taken as a monomer, though some dimerise, as many of Al's do. No site's model was checked against a measurement on a surface. So a small difference between two sites may be chance."], "members": [{"member": "Mo((CH3)3CN)2(N(CH3)2)2 + SiH3OH → Mo((CH3)3CNH)((CH3)3CN)(N(CH3)2)2(OSiH3)", "ωB97M-V": 15.8, "PW6B95-D3(BJ)": 14.0, "PBE0-D3(BJ)": 10.0, "r²SCAN-D4": 1.7}, {"member": "MoO2Br2 + SiH3OH → MoO(OSiH3)(OH)Br2", "ωB97M-V": 66.4, "PW6B95-D3(BJ)": 60.2, "PBE0-D3(BJ)": 55.1, "r²SCAN-D4": 47.6}, {"member": "MoOCl4 + SiH3OH → Mo(OSiH3)(OH)Cl4", "ωB97M-V": 104.5, "PW6B95-D3(BJ)": 91.1, "PBE0-D3(BJ)": 87.4, "r²SCAN-D4": 71.0}, {"member": "MoOF4 + SiH3OH → Mo(OSiH3)(OH)F4", "ωB97M-V": 90.9, "PW6B95-D3(BJ)": 85.9, "PBE0-D3(BJ)": 81.2, "r²SCAN-D4": 61.6}, {"member": "RuO4 + SiH3OH → RuO3(OSiH3)(OH)", "note": "Its own record has doubts.", "ωB97M-V": 119.1, "PW6B95-D3(BJ)": 115.6, "PBE0-D3(BJ)": 110.4, "r²SCAN-D4": 95.5}], "agreement": {"margin": 4.0, "all methods": {"on_each_member's_sign": {"agree": 4, "disagree": 0, "too_close_to_tell": 1}, "on_each_pair's_order": {"agree": 10, "disagree": 0}}, "PW6B95-D3(BJ) against ωB97M-V": {"on_each_member's_sign": {"agree": 5, "disagree": 0}, "on_each_pair's_order": {"agree": 10, "disagree": 0}, "mean_difference": -5.98, "mean_absolute_difference_as_percent_of_the_mean_size": 7.5, "mean_absolute_difference_in_changes_between_members_as_percent_of_their_mean_size": 10.6}, "PBE0-D3(BJ) against ωB97M-V": {"on_each_member's_sign": {"agree": 5, "disagree": 0}, "on_each_pair's_order": {"agree": 10, "disagree": 0}, "mean_difference": -10.5, "mean_absolute_difference_as_percent_of_the_mean_size": 13.3, "mean_absolute_difference_in_changes_between_members_as_percent_of_their_mean_size": 10.3}, "r²SCAN-D4 against ωB97M-V": {"on_each_member's_sign": {"agree": 4, "disagree": 0, "too_close_to_tell": 1}, "on_each_pair's_order": {"agree": 10, "disagree": 0}, "mean_difference": -23.9, "mean_absolute_difference_as_percent_of_the_mean_size": 30.1, "mean_absolute_difference_in_changes_between_members_as_percent_of_their_mean_size": 20.1}}}]}